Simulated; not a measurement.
{"material": "amorphous Si₆₆Y₃₄ oxynitride with 40% N", "family": "silicate, aluminate and oxynitride glasses", "design": {"Al": 0, "Mg": 0, "Sr": 0, "La": 0, "Y": 34, "Sc": 0, "Ta": 0, "Ti": 0, "nitrogen": 40}, "nominal_atomic_percent": {"Si": 26.14, "Y": 13.46, "O": 36.24, "N": 24.16}, "method": "One small cell of this glass, which a learned potential quenched from the melt. r²SCAN in the DFT code relaxed the atoms without spin, in a cell whose volume the potential had set, and HSE06 was run on the result. A gap lies between a cell's highest filled and lowest empty levels at Γ, so tail and defect states count. The formation energy is from the elements' crystals and O₂ and N₂ molecules, with no correction. The quench is many orders of magnitude faster than any real melt's, and the glass has no hydrogen or pores, so a deposited film may be denser or lighter. This composition may crystallise, unmix or lose nitrogen when it is really melted.", "check_against_measurements": "None of these values has been checked against measurements.", "atoms_in_the_cell": {"N": 19, "O": 30, "Si": 21, "Y": 11}, "shows_crystalline_order": false, "formation_energy_ev_per_atom": -2.473, "r2scan_gap_ev": 3.712, "hse06_gap_ev": 4.593, "relaxation": {"converged": true, "steps": 12, "energy_change_ev": -0.181, "largest_force_left_ev_per_angstrom": 0.036}, "structure_from_the_learned_potential": {"cubic_cell_side_angstrom": 10.134, "positions_angstrom": {"N": [[2.13, 1.583, 8.068], [1.99, 9.737, 0.006], [7.97, 4.691, 9.826], [8.548, 10.083, 5.604], [0.381, 5.413, 0.384], [9.54, 6.962, 8.881], [2.323, 6.824, 8.977], [6.085, 8.559, 5.648], [2.52, 3.48, 5.978], [7.343, 9.056, 3.086], [10.069, 2.437, 6.351], [6.323, 0.526, 7.326], [2.249, 1.052, 5.287], [6.846, 2.897, 8.079], [1.768, 4.403, 2.698], [7.337, 4.428, 2.357], [7.968, 6.988, 1.304], [0.742, 9.207, 7.702], [1.058, 4.978, 7.573]], "O": [[4.992, 7.532, 3.511], [3.861, 7.924, 0.601], [1.879, 2.98, 0.366], [4.827, 4.891, 3.781], [8.559, 4.728, 7.076], [9.912, 1.05, 9.455], [5.248, 2.706, 2.573], [3.666, 5.88, 6.745], [3.691, 8.762, 8.086], [8.928, 9.588, 1.073], [9.688, 3.196, 1.438], [9.831, 7.438, 6.226], [2.65, 0.727, 2.755], [7.493, 6.455, 4.182], [7.479, 2.345, 5.374], [3.417, 4.006, 8.602], [4.972, 2.213, 5.841], [0.778, 9.377, 3.507], [5.153, 0.136, 3.54], [7.451, 2.113, 0.967], [4.795, 5.121, 1.21], [9.689, 6.085, 3.007], [9.242, 1.623, 3.654], [6.228, 5.611, 7.82], [6.421, 9.486, 0.562], [0.017, 4.692, 5.003], [7.999, 8.783, 7.826], [1.849, 6.525, 4.291], [3.03, 8.847, 4.939], [4.147, 1.7, 9.945]], "Si": [[7.376, 4.464, 8.19], [7.239, 9.508, 6.512], [9.537, 8.181, 7.677], [6.386, 2.116, 6.675], [9.982, 4.197, 6.532], [7.607, 8.723, 1.443], [5.881, 8.832, 3.939], [0.873, 6.015, 8.987], [8.114, 3.586, 1.017], [1.088, 0.299, 8.803], [2.161, 10.0, 4.12], [8.995, 1.551, 5.284], [0.836, 5.346, 3.788], [8.042, 5.97, 2.76], [1.65, 2.091, 6.445], [2.717, 4.589, 7.152], [8.886, 6.133, 0.077], [0.964, 4.057, 1.233], [2.948, 2.524, 9.297], [2.808, 8.384, 9.467], [5.579, 4.297, 2.415]], "Y": [[7.035, 1.405, 3.132], [0.406, 0.756, 1.618], [4.194, 0.062, 6.505], [2.03, 7.535, 6.426], [4.22, 0.072, 1.204], [9.187, 8.304, 4.306], [4.536, 5.986, 9.241], [5.723, 6.248, 5.512], [7.634, 0.797, 9.306], [3.499, 2.713, 4.117], [3.448, 6.423, 2.59]]}}, "structure_relaxed_by_dft": {"cubic_cell_side_angstrom": 10.134, "positions_angstrom": {"N": [[2.136, 1.589, 8.028], [2.034, 9.764, 10.117], [8.017, 4.694, 9.831], [8.55, 10.084, 5.609], [0.413, 5.422, 0.361], [9.565, 6.981, 8.88], [2.324, 6.832, 8.918], [6.215, 8.429, 5.704], [2.462, 3.513, 5.916], [7.258, 9.098, 3.086], [10.051, 2.446, 6.359], [6.311, 0.526, 7.286], [2.219, 1.067, 5.245], [6.904, 2.877, 8.107], [1.766, 4.378, 2.686], [7.332, 4.406, 2.34], [7.966, 7.002, 1.305], [0.777, 9.203, 7.692], [1.059, 5.004, 7.536]], "O": [[4.928, 7.626, 3.548], [3.839, 7.891, 0.576], [1.884, 3.008, 0.318], [4.87, 4.91, 3.76], [8.552, 4.75, 7.064], [9.94, 1.033, 9.45], [5.235, 2.685, 2.561], [3.698, 5.863, 6.728], [3.691, 8.784, 8.089], [8.868, 9.597, 1.062], [9.694, 3.194, 1.418], [9.802, 7.464, 6.227], [2.725, 0.611, 2.746], [7.487, 6.455, 4.145], [7.461, 2.331, 5.384], [3.421, 4.01, 8.546], [4.948, 2.325, 5.95], [0.756, 9.361, 3.485], [5.202, 0.226, 4.001], [7.458, 2.104, 0.956], [4.796, 5.103, 1.196], [9.682, 6.02, 2.952], [9.237, 1.603, 3.663], [6.259, 5.6, 7.852], [6.363, 9.475, 0.558], [10.1, 4.693, 4.986], [8.041, 8.848, 7.894], [1.823, 6.486, 4.269], [2.965, 8.84, 4.979], [4.147, 1.758, 9.916]], "Si": [[7.418, 4.447, 8.216], [7.264, 9.499, 6.552], [9.554, 8.205, 7.682], [6.382, 2.131, 6.705], [9.975, 4.207, 6.516], [7.552, 8.734, 1.458], [5.873, 8.85, 4.055], [0.878, 6.013, 8.96], [8.118, 3.569, 1.007], [1.114, 0.311, 8.774], [2.135, 9.973, 4.116], [8.984, 1.562, 5.295], [0.818, 5.304, 3.771], [8.04, 5.943, 2.739], [1.629, 2.108, 6.407], [2.714, 4.598, 7.104], [8.918, 6.159, 0.077], [0.972, 4.057, 1.214], [2.934, 2.547, 9.249], [2.803, 8.375, 9.445], [5.578, 4.27, 2.395]], "Y": [[7.043, 1.387, 3.174], [0.391, 0.701, 1.593], [4.183, 0.094, 6.477], [2.006, 7.513, 6.445], [4.175, 0.099, 1.098], [9.129, 8.322, 4.32], [4.541, 5.972, 9.241], [5.796, 6.194, 5.561], [7.651, 0.797, 9.283], [3.544, 2.66, 4.157], [3.453, 6.422, 2.626]]}}, "run_times": ["a learned potential's quench at 7 K/ps in LAMMPS, 4 melts to a run, 4 runs (399 to 404 atoms): 3,323 to 5,262 s each on 4 vCPUs (AMD EPYC, Intel Xeon).", "a learned potential's quench of 6 small cells in LAMMPS (78 atoms): 254 s on 4 vCPUs (AMD EPYC).", "r²SCAN relaxation, 6 runs (78 to 81 atoms): 19 to 42 s each on 16 vCPUs (AMD EPYC, Intel Xeon).", "r²SCAN single point, 6 runs (78 to 81 atoms): 5 to 15 s each on 16 vCPUs (AMD EPYC, Intel Xeon).", "HSE06 single point, 6 runs (78 to 81 atoms): 13 to 28 s each on 16 vCPUs (AMD EPYC, Intel Xeon)."]}